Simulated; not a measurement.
{"formula": "Gd4Hf3O12", "space_group": "P-1", "property": "phonon spectrum", "method": {"name": "harmonic phonons by finite displacements in r²SCAN", "program": "The DFT code for the forces and phonopy 4.13 for the interpolation, with our own scripts for the force constants and sums", "known_error": "In our tests of r²SCAN on magnetic insulators, mostly with a U, the highest optical frequency at Γ, without any longitudinal shift, was typically 1% from the measured one and at worst 35% (17 crystals), and the entropy, which lacks the spins' part, up to 22% too low (4)."}, "notes": ["The force constants are from frozen waves at 8 distinct wavevectors, on a superlattice that is at least 12 Å across.", "The LO–TO splitting is from Born charges and ε∞ found by perturbation theory with PBEsol, on the crystal as relaxed in PBEsol, so the longitudinal modes and the highest frequency are less sure than the rest.", "The sums over the modes are given whether or not the crystal survives to each temperature, and leave out anharmonicity, thermal expansion and the spins' part.", "An instability between the calculated wavevectors could be missed, as could a weak one to a uniform strain.", "The Debye temperature is that of a Debye spectrum with the same mean frequency, and can lie far from the usual one, which rests on the sound waves.", "The dispersion's lines are in the reciprocal axes of the conventional cell, and run from Γ up to the wave that doubles the primitive cell. A point with * is interpolated, which is least sure for the lowest branches, and can make a real mode imaginary. At ζ = 0 the longitudinal modes have their shift for that direction.", "Wavevectors q are in the reciprocal axes of the conventional cell.", "The values leave out spin–orbit coupling.", "The remaining notes are on the crystal's structure and ground state.", "The gap in r²SCAN is typically 20 to 30% too narrow, by our tests.", "r²SCAN can choose the wrong magnetic order, or give one to a crystal that really has none."], "caution": "The crystal's structure or ground state is in some doubt; see the notes after the results.", "values": {"has_imaginary_modes": false, "highest_frequency_cm-1": 740, "optical_frequencies_at_gamma_cm-1": [93, 94, 109, 114, 115, 118, 126, 128, 141, 147, 153, 160, 168, 177, 185, 195, 207, 207, 219, 259, 274, 274, 279, 290, 311, 319, 327, 332, 340, 341, 355, 363, 379, 384, 390, 392, 417, 418, 421, 436, 446, 478, 488, 501, 509, 523, 526, 563, 564, 571, 619, 669, 674, 726], "frequencies_at_zone_boundary_cm-1": {"q = (0, 0, 1/2)": [61, 70, 71, 80, 94, 94, 101, 113, 118, 121, 124, 134, 138, 158, 164, 171, 179, 185, 195, 205, 209, 223, 243, 264, 265, 298, 304, 306, 319, 323, 335, 336, 357, 371, 374, 374, 386, 398, 413, 428, 434, 436, 468, 473, 486, 486, 503, 522, 532, 539, 560, 561, 626, 636, 657, 686, 725], "q = (1/2, 0, 1/2)": [64, 78, 87, 87, 90, 103, 110, 111, 114, 117, 124, 135, 135, 143, 160, 168, 177, 182, 195, 210, 210, 236, 253, 267, 270, 288, 297, 306, 306, 327, 333, 346, 356, 357, 374, 374, 389, 396, 407, 416, 431, 435, 453, 471, 490, 506, 513, 518, 536, 545, 546, 580, 603, 650, 655, 689, 724], "q = (0, 1/2, 0)": [66, 77, 77, 83, 85, 95, 106, 117, 121, 131, 134, 137, 140, 145, 161, 168, 178, 182, 192, 198, 209, 219, 253, 281, 292, 293, 307, 314, 315, 328, 331, 342, 344, 354, 368, 369, 385, 404, 408, 410, 420, 447, 452, 478, 481, 486, 503, 513, 540, 553, 578, 593, 595, 612, 660, 695, 740], "q = (1/2, 0, 0)": [68, 74, 79, 85, 91, 97, 97, 111, 118, 128, 129, 134, 139, 140, 162, 165, 181, 188, 189, 207, 214, 224, 264, 275, 281, 292, 297, 300, 307, 331, 334, 337, 340, 351, 377, 379, 386, 389, 405, 420, 436, 438, 461, 481, 482, 493, 507, 516, 529, 550, 563, 595, 601, 632, 673, 679, 723], "q = (1/2, 1/2, 1/2)": [71, 84, 94, 95, 100, 105, 106, 111, 115, 118, 125, 128, 128, 141, 157, 184, 184, 195, 196, 202, 205, 217, 251, 255, 278, 282, 287, 307, 311, 316, 320, 345, 347, 362, 365, 370, 389, 400, 403, 416, 433, 439, 458, 473, 484, 491, 523, 524, 537, 546, 570, 574, 609, 629, 678, 681, 728], "q = (0, 1/2, 1/2)": [71, 83, 83, 91, 91, 103, 108, 116, 118, 120, 128, 132, 140, 156, 161, 164, 177, 188, 189, 202, 212, 215, 266, 275, 280, 300, 301, 302, 310, 313, 332, 333, 346, 362, 367, 372, 379, 397, 398, 409, 444, 449, 461, 471, 477, 487, 519, 531, 536, 543, 561, 575, 612, 622, 673, 680, 731], "q = (1/2, 1/2, 0)": [74, 82, 87, 91, 96, 101, 106, 106, 113, 125, 127, 136, 139, 146, 162, 171, 173, 186, 200, 206, 213, 213, 250, 257, 279, 288, 304, 314, 318, 319, 335, 337, 340, 350, 362, 371, 377, 400, 400, 426, 430, 445, 457, 479, 480, 489, 506, 520, 547, 555, 572, 596, 598, 605, 668, 695, 731]}, "dispersion_cm-1": {"(ζ, 0, 0)": {"ζ = 0": [0, 0, 0, 93, 94, 109, 114, 115, 119, 126, 128, 142, 147, 153, 163, 168, 177, 189, 195, 207, 210, 219, 259, 274, 279, 290, 293, 317, 319, 331, 340, 340, 348, 355, 377, 384, 387, 392, 417, 418, 421, 436, 446, 478, 478, 493, 501, 523, 526, 559, 563, 571, 619, 622, 670, 674, 726], "ζ = 1/4*": [39, 42, 72, 90, 95, 102, 104, 112, 113, 118, 130, 136, 143, 155, 158, 171, 184, 186, 192, 207, 210, 222, 256, 279, 279, 289, 296, 308, 315, 328, 332, 340, 348, 356, 377, 379, 393, 397, 401, 412, 436, 439, 452, 471, 483, 500, 503, 515, 528, 557, 562, 581, 611, 628, 671, 677, 724], "ζ = 1/2": [68, 74, 79, 85, 91, 97, 97, 111, 118, 128, 129, 134, 139, 140, 162, 165, 181, 188, 189, 207, 214, 224, 264, 275, 281, 292, 297, 300, 307, 331, 334, 337, 340, 351, 377, 379, 386, 389, 405, 420, 436, 438, 461, 481, 482, 493, 507, 516, 529, 550, 563, 595, 601, 632, 673, 679, 723]}, "(0, ζ, 0)": {"ζ = 0": [0, 0, 0, 93, 95, 109, 114, 115, 119, 126, 128, 141, 147, 153, 160, 168, 177, 185, 195, 207, 208, 222, 262, 274, 279, 290, 307, 315, 319, 329, 340, 341, 355, 358, 379, 384, 389, 392, 398, 418, 419, 436, 446, 478, 484, 488, 501, 522, 523, 563, 564, 571, 606, 619, 674, 694, 726], "ζ = 1/4*": [40, 45, 77, 84, 92, 105, 108, 113, 118, 122, 127, 134, 149, 154, 162, 170, 178, 185, 191, 203, 214, 216, 260, 275, 283, 292, 308, 311, 318, 328, 340, 342, 345, 362, 364, 373, 388, 401, 406, 415, 429, 439, 443, 477, 483, 499, 500, 505, 535, 554, 572, 583, 603, 616, 666, 694, 734], "ζ = 1/2": [66, 77, 77, 83, 85, 95, 106, 117, 121, 131, 134, 137, 140, 145, 161, 168, 178, 182, 192, 198, 209, 219, 253, 281, 292, 293, 307, 314, 315, 328, 331, 342, 344, 354, 368, 369, 385, 404, 408, 410, 420, 447, 452, 478, 481, 486, 503, 513, 540, 553, 578, 593, 595, 612, 660, 695, 740]}, "(0, 0, ζ)": {"ζ = 0": [0, 0, 0, 93, 94, 109, 114, 115, 118, 126, 130, 143, 147, 153, 160, 168, 177, 187, 195, 207, 212, 223, 262, 274, 276, 279, 290, 319, 320, 331, 340, 341, 355, 361, 377, 384, 390, 392, 417, 418, 421, 436, 446, 478, 481, 501, 509, 523, 524, 529, 563, 565, 619, 627, 672, 674, 726], "ζ = 1/4*": [37, 39, 63, 81, 101, 104, 107, 112, 116, 118, 124, 141, 149, 159, 161, 164, 176, 190, 193, 207, 211, 220, 256, 266, 269, 287, 298, 310, 319, 331, 338, 345, 357, 360, 372, 380, 385, 400, 412, 423, 428, 438, 455, 474, 480, 499, 506, 522, 530, 532, 560, 565, 622, 632, 663, 681, 725], "ζ = 1/2": [61, 70, 71, 80, 94, 94, 101, 113, 118, 121, 124, 134, 138, 158, 164, 171, 179, 185, 195, 205, 209, 223, 243, 264, 265, 298, 304, 306, 319, 323, 335, 336, 357, 371, 374, 374, 386, 398, 413, 428, 434, 436, 468, 473, 486, 486, 503, 522, 532, 539, 560, 561, 626, 636, 657, 686, 725]}}, "density_of_states": {"bin_width_cm-1": 40, "percent_of_modes": [0, 4, 12, 10, 8, 5, 5, 8, 8, 7, 6, 5, 6, 5, 3, 3, 2, 2, 2]}, "mean_frequency_cm-1": 323, "mean_frequency_by_element_cm-1": {"Gd": 144, "Hf": 161, "O": 424}, "debye_temperature_of_the_mean_frequency_K": 621, "widest_gap_cm-1": 26, "branch_groups": [{"branches": 56, "range_cm-1": [0, 696], "kinetic_energy_percent": {"O": 63, "Gd": 21, "Hf": 16}}, {"branches": 1, "range_cm-1": [722, 740], "kinetic_energy_percent": {"O": 99}}], "zero_point_energy_meV_per_atom": 60.2, "vibrational_free_energy_meV_per_atom": {"50 K": 60, "100 K": 58, "200 K": 48, "298 K": 29, "600 K": -64, "1000 K": -244}, "vibrational_entropy_J_per_K_mol_atoms": {"50 K": 1.6, "100 K": 5.7, "200 K": 14.3, "298 K": 21.5, "600 K": 36.8, "1000 K": 49.1}, "isochoric_heat_capacity_J_per_K_mol_atoms": {"50 K": 3.5, "100 K": 8.8, "200 K": 16.2, "298 K": 19.9, "600 K": 23.4, "1000 K": 24.4}, "isochoric_specific_heat_at_298_K_J_per_g_K": 0.278, "mean_on_site_force_constant_N_per_m": {"Gd": 237, "Hf": 360, "O": 189}, "rms_displacement_along_one_axis_at_298_K_Å": {"Gd": 0.062, "Hf": 0.058, "O": 0.076}, "rms_displacement_along_one_axis_at_0_K_Å": {"Gd": 0.03, "Hf": 0.027, "O": 0.054}, "rms_displacement_by_axis_at_298_K_Å": {"Gd": {"a": 0.065, "b": 0.059, "c": 0.063}, "Hf": {"a": 0.056, "b": 0.056, "c": 0.063}, "O": {"a": 0.074, "b": 0.075, "c": 0.08}}}, "structure": {"cell": {"a": 6.347, "b": 6.406, "c": 6.63, "alpha": 99.9, "beta": 97.92, "gamma": 99.96}, "sites": [["Gd", "2i", 0.3003, 0.1344, 0.6093], ["Gd", "2i", 0.384, 0.6996, 0.8677], ["Hf", "1a", 0, 0, 0], ["Hf", "2i", 0.1527, 0.6004, 0.334], ["O", "2i", 0.0114, 0.6813, 0.8724], ["O", "2i", 0.0797, 0.9045, 0.2949], ["O", "2i", 0.1668, 0.4303, 0.5738], ["O", "2i", 0.3116, 0.0638, 0.9412], ["O", "2i", 0.4056, 0.8079, 0.5623], ["O", "2i", 0.4117, 0.584, 0.1824]], "relaxed_in": "r²SCAN", "starting_structure": "a guess, made by putting other elements into another crystal's structure, and relaxing or resizing it with learned potentials"}, "ground_state": {"method": "r²SCAN", "program": "dft", "energy_above_hull_meV_per_atom": 0, "magnetic_order": "antiferromagnetic", "kind_of_order_is_decided_in_this_method": false}, "notes_on_the_results": {"notes": ["The optical frequencies at Γ are without the shift of the longitudinal modes, which takes none above the highest.", "The zone's boundary is listed only where a wave doubles the cell. The softest mode there has 45% of its kinetic energy on Hf, 41% on Gd and 14% on O. O moves furthest.", "The forces are those of its calculated antiferromagnetic order at 0 K.", "The remaining notes are on the crystal's structure and ground state.", "Learned potentials relaxed some other structures of this formula and put them higher, and DFT didn't calculate them, so one may still be lower.", "The magnetic order is undecided, since the lowest states are too close to rank with confidence."]}, "run_times": {"this_property": ["r²SCAN single point, 271 runs (spin-polarised): from 34 s (38 atoms, 32 k-points) to 2.2 min (76 atoms, 16 k-points) on 16 vCPUs (AMD EPYC), summing to 5.9 h.", "PBEsol single point, 2 runs (38 atoms, spin-polarised): 17 s (24 k-points) and 46 s (96 k-points) on 16 vCPUs (AMD EPYC).", "PBEsol relaxation (38 atoms, 24 k-points, spin-polarised, 6 steps): 43 s on 16 vCPUs (AMD EPYC).", "PBEsol single point with band energies, 2 runs (38 atoms, 96 k-points, spin-polarised): 66 s (bands at 52 k-points) and 2.0 min (bands at 107 k-points) on 16 vCPUs (AMD EPYC).", "PBEsol DFPT permittivity and Born charges with their ground state (38 atoms, 24 k-points, 32-point k-mesh for the field's response in a reduced basis, spin-polarised): 14 min on 16 vCPUs (AMD EPYC).", "phonopy, phonon spectrum and thermal properties from given force constants (19 atoms): 9 s on 4 vCPUs (AMD EPYC).", "phonopy, phonon density of states from given force constants (19 atoms): 4 s on 4 vCPUs (AMD EPYC).", "phonopy, phonon dispersion from given force constants (19 atoms): 3 s on 4 vCPUs (AMD EPYC).", "Together these used 99 vCPU-hours."]}}